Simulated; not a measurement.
{"formula": "La5BiTe5", "space_group": "C2/m", "property": "plasma frequency and Fermi velocity", "method": {"name": "r²SCAN+rVV10", "program": "The DFT code and BoltzTraP2 26.3.1", "known_error": "In our tests on 28 metals, its plasma frequencies missed the measured ones by 13% in the median and were mostly too high, most of all in the magnets Fe and FeSn, at 1.7 and 2.6 times the measured."}, "notes": ["BoltzTraP2 interpolated the bands from 432 irreducible k-points. The sums over the Fermi surface are at 300 K, without spin–orbit coupling. The plasma frequency is Drude's, unscreened. All electrons are taken to have one mean free path λ, which isn't calculated. Correlations that make electrons heavier are left out."], "structure": {"cell": {"a": 14.46, "b": 6.484, "c": 9.15, "beta": 108.3}, "sites": [["La", "2a", 0, 0, 0], ["La", "4i", 0.3349, 0, 0.6637], ["La", "4i", 0.3358, 0, 0.1725], ["Bi", "2b", 0, 0.5, 0], ["Te", "2d", 0, 0.5, 0.5], ["Te", "4i", 0.1639, 0, 0.3359], ["Te", "4i", 0.1675, 0, 0.8325]], "relaxed_in": "r²SCAN+rVV10", "starting_structure": "a guess, made by putting other elements into a known structure and scaling its cell"}, "values": {"plasma_frequency_eV": 2.9, "rms_fermi_velocity_1e5_m_per_s": 5.64, "resistivity_times_mean_free_path_1e-16_ohm_m2": 33.8, "lowest_plasma_frequency_eV": 2.5, "highest_plasma_frequency_eV": 3.22, "resistivity_times_mean_free_path_along_best_axis_1e-16_ohm_m2": 28.1, "resistivity_times_mean_free_path_along_worst_axis_1e-16_ohm_m2": 42.5}, "ground_state": {"method": "r²SCAN+rVV10", "program": "dft", "energy_above_hull_meV_per_atom": 30, "magnetic_order": "none"}, "notes_on_the_results": {"notes": ["The plasma frequency is 3.22 eV along b, 2.93 at 18° from [101] and 2.50 at 9° from [10−1], with a root mean square of 2.90. On their own k-mesh, these sums have 0.38 states per eV and atom at the Fermi level.", "The resistivity times λ is 28.1 × 10⁻¹⁶ Ω m² along b, 33.6 at 13° from [101] and 42.5 at 13° from [10−1], with a harmonic mean of 33.8."]}, "run_times": {"this_property": ["r²SCAN+rVV10 single point with band energies, 5 runs (11 atoms, 120 k-points): from 16 s (bands at 58 k-points) to 43 s (bands at 320 k-points) on 16 vCPUs (AMD EPYC), summing to 2.8 min.", "BoltzTraP2, band interpolation and Boltzmann transport, 3 runs (11 atoms): from 3 s (5 bands, 58 irreducible k-points) to 4 s (6 bands, 432 irreducible k-points) on 4 vCPUs (AMD EPYC), summing to 10 s.", "Together these used 45 vCPU-minutes."]}}